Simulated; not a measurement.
{"formula": "Cs2LiGdAt6", "space_group": "Fm-3m", "property": "effective masses", "method": {"name": "r²SCAN+rVV10 without spin–orbit coupling or phonons, as the bare bands' conductivity masses, averaged over each edge's carriers at 300 K", "program": "The DFT code and BoltzTraP2 26.3.1", "known_error": "We have no test on magnets or on bands as narrow as its electrons', whose masses depend strongly on the functional, and whose real carriers often hop as small polarons."}, "notes": ["The distance to the next band is the least at one k-point, among the states within 0.1 eV of the edge.", "The masses are averaged over magnetic domains.", "Spin–orbit coupling on its heavy atoms can change the masses markedly.", "Spin–orbit coupling splits a degenerate valence top, and in our tests on nine cubic crystals made the holes' density-of-states mass 1.8 times lighter.", "The moments are held in their order, which a real crystal may have lost at 300 K. Another order, even of nearly the same energy, can halve or double a heavy mass.", "Values are capped at 50 mₑ. A heavier mass is only rough, and the interpolation's noise can make it far too light.", "The remaining notes are on the crystal's structure and ground state.", "Nearly all the compounds of At from which the hull is built are copies of like elements' compounds, so a missing competing phase is likelier than usual.", "Spin–orbit coupling, left out unless a result names it, is strong in At. In our r²SCAN tests it raised four astatides' formation energies by 0.2 eV per At atom, lowered KAtF₄'s by as much, and narrowed the astatides' gaps by up to 0.9 eV.", "The gap in r²SCAN+rVV10 is typically 20 to 30% too narrow, by our tests.", "With spin–orbit coupling a gap in r²SCAN+rVV10 is usually too narrow, so it needn't be nearer the real one than the gap without.", "r²SCAN+rVV10 can choose the wrong magnetic order, or give one to a crystal that really has none."], "caution": "Some of these results are doubtful; see the notes after them.", "structure": {"cell": {"a": 12.229}, "sites": [["Cs", "8c", 0.25, 0.25, 0.25], ["Li", "4a", 0, 0, 0], ["Gd", "4b", 0.5, 0.5, 0.5], ["At", "24e", 0.2459, 0, 0]], "relaxed_in": "r²SCAN+rVV10", "starting_structure": "a guess, made by putting other elements into another crystal's structure, with its cell estimated from like compounds, by learned potentials and a fit to DFT's volumes"}, "values": {"electron_mass_mₑ": "over 50", "electron_density_of_states_mass_mₑ": 27, "effective_density_of_conduction_states_at_300_K_per_cm3": 3.5e+21, "distance_to_the_next_conduction_band_of_its_spin_eV": 0.04, "hole_mass_mₑ": 1.0, "hole_density_of_states_mass_mₑ": 4.0, "effective_density_of_valence_states_at_300_K_per_cm3": 2e+20, "distance_to_the_next_valence_band_of_its_spin_eV": 0.0}, "ground_state": {"method": "r²SCAN+rVV10", "program": "dft", "energy_above_hull_meV_per_atom": 11, "magnetic_order": "antiferromagnetic", "kind_of_order_is_decided_in_this_method": false}, "notes_on_the_results": {"notes": ["Electrons: 550 mₑ in all directions. Their density-of-states mass, with all bands and valleys, is 27.0 mₑ. At the edge's own wavevector, the next band of its spin lies 0.05 eV higher. Among the states within 0.1 eV of the edge, that vertical distance falls to about 0.04 eV.", "Three bands of one spin meet at the valence top, to within 5 meV.", "The conduction bottom is probably gadolinium's empty 4f level, as it chiefly was in 161 of the 162 similar crystals with such heavy electrons whose edges we analysed. The electrons' masses then depend strongly on where that level falls, and in one repeat a second code's was nearly three times as heavy.", "The magnetic cell is twice as large as the crystal's primitive cell. That folds the bands, so the next band can be the same one, brought from another wavevector.", "The remaining notes are on the crystal's structure and ground state.", "The magnetic order is undecided, since the lowest states are too close to rank with confidence. The spins lie 8.6 Å or more apart and hardly couple, so they would be paramagnetic at all but the lowest temperatures.", "The ground state's band edges weren't searched for again with spin–orbit coupling, so its gap with that may be too wide."]}, "run_times": {"this_property": ["r²SCAN+rVV10 single point with band energies, 7 runs (20 atoms, 54 k-points, spin-polarised): from 43 s (bands at 1 k-point) to 12 min (bands at 320 k-points) on 16 vCPUs, summing to 37 min.", "BoltzTraP2, band interpolation and Boltzmann transport (20 atoms, 30 bands, 484 irreducible k-points): 10 s on 4 vCPUs (AMD EPYC).", "Together these used 9.8 vCPU-hours."]}}